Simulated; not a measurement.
{"property": "nucleation of a metal on a surface: a small cluster, flat against heaped", "metal": "Pt", "atoms": 3, "substrate": "θ-TaN(0001), with a full layer of NH in the places of the next N", "series": ["Pt clusters on θ-TaN(0001), with a full layer of NH in the places of the next N, by the number of atoms", "Clusters of 3 atoms on θ-TaN(0001), with a full layer of NH in the places of the next N, by the metal", "Clusters of 3 Pt atoms, by the substrate"], "slab": "The slab was cut from the bulk crystal, with 7 atomic layers, and Ta outermost on both sides before its top was covered. The lowest 3 are held at the bulk's places. Its cell has 108 atoms. θ-TaN has the structure of WC, and isn't the usual hexagonal phase, ε. Barrier films are mostly cubic or amorphous. The full, ordered layer is an idealised ending.", "method": "Plane-wave PAW DFT, with a dipole correction, a 3×3 k-mesh and 0.15 eV of Gaussian smearing, from which the energies are extrapolated to none. PBEsol (cutoff 510 eV) chose the structures. r²SCAN+rVV10 (570 eV) and RPBE (510 eV) relaxed those again wherever they give a value, with no wider search. All are on r²SCAN+rVV10's lattice. In the DFT code each final energy had a search for lower electronic states with collinear spins, which doesn't try every magnetic order. There is no spin–orbit, zero-point or thermal term, and no vibrations were calculated. The free atom is in each method's lowest state, which needn't be the real atom's.", "search": "The learned potentials PET-MAD-S v1.6.0 and PET-OMat-S v1.0.0 (with D3) and a third one relaxed 434 random, grown and altered starts, some of them as deep as the lone adatom, and any that split or came within 4.3 Å of its periodic image was dropped. PBEsol at 450 eV on a 2×2 k-mesh shifted off Γ began to relax 45 of their low structures, and went on with 16, of which 7 had the full settings. A potential also chose some of the relaxations' steps, but every structure here ends on DFT's own forces (at most 0.06 eV/Å, or 0.08 in the other relaxed methods).", "definitions": "A cluster is heaped if an atom sits on top of others, or stands over 1.2 Å above one and clearly further from the slab, so an upright one counts. Any other is called flat, and can be tilted, puckered or even three-dimensional. Either may be a saddle. One under which a bond of the slab has parted counts apart, as reacted. Reactions, alloying and defects weren't searched for. But for their difference, the energies are of the lower of flat and heaped, and a positive binding is a gain.", "known_errors": "This method missed our own marks against measurements. In r²SCAN+rVV10, dimers' binding on metals had a median error of 47% (0.09 eV; always guessing the measured median gives 34%), too strong in 6 of 14, with the right sign in 10 of 11 changes over 0.1 eV. Lone atoms' binding, nearly all on metals, had a median error of 26% (0.53 eV; always guessing the measured median gives 15%), too strong in 21 of 26, with the right sign in 48 of 62 changes over 0.1 eV. Whether the flat cluster of six is the lower gave the observed wetting in 50 of 59 pairs, and wrongly said 'wets' in 9 and 'does not wet' in 0, while guessing that metals alone are wetted gets 50. No nitride, silica or passivated face was among these. A search of twice the effort from another seed, on 25 random pairs of this sort, ended over 0.1 eV lower for 8 of 129 structures and as much higher for 1 (by at most 1.2 eV, or 11% of that one's binding against free atoms). It found 6 forms that the first hadn't, and missed 3. With a denser mesh (and a metal one layer thicker) or a wider sheet, the binding per atom of 12 clusters of four against free atoms moved by at most 0.09 eV (2%). Heaped less flat moved by at most 0.11 eV (10% of its mean size), but for one case whose new search missed the lowest heap, by 2.0 eV.", "doubts": ["Some of these results are doubtful; see the notes after them."], "energies_eV": {"heaped less flat, for the whole cluster (positive if flat is lower)": {"PBEsol": -1.3, "r²SCAN+rVV10": -1.34, "RPBE": -0.85}, "binding per atom, against lone adatoms": {"PBEsol": 1.4, "r²SCAN+rVV10": 1.4, "RPBE": 1.5}, "binding of the last atom, against a lone adatom": {"PBEsol": 2.26, "r²SCAN+rVV10": 2.39}, "energy per atom over the bulk metal": {"PBEsol": 2.74, "r²SCAN+rVV10": 2.71, "RPBE": 2.16}, "binding per atom, against free atoms": {"PBEsol": 3.67, "r²SCAN+rVV10": 3.4, "RPBE": 2.66}}, "agreement_on_the_sign": {"heaped less flat, for the whole cluster (positive if flat is lower)": "all 3 methods agree", "binding per atom, against lone adatoms": "all 3 methods agree"}, "reacted_over_the_lowest_intact_in_PBEsol_eV": -1.85, "structures_in_PBEsol": {"surface_cell_ang": [[10.15, 0.0], [-5.07, 8.79]], "flat": {"shape": "a line", "raised_atoms": 0, "distances_between_neighbours_ang": [2.35, 2.35], "each_atom's_nearest_in_the_slab_ang": ["H 2.15, H 2.39", "H 2.08", "H 2.16, H 2.38"], "heights_over_the_clean_slab's_highest_atom_but_H_ang": [2.9, 2.86, 2.9], "largest_move_of_a_slab_atom_but_H_ang": 0.05, "bader_charge_e": -0.68, "atoms'_Hirshfeld_moments_muB": [0.8, 0.8, 0.8], "moment_of_the_cell_muB": 2.6, "work_function_eV": 5.26, "binding_within_the_cluster_lifted_off_and_frozen_eV": 7.61, "binding_of_that_frozen_cluster_to_the_slab_eV": 2.1, "distance_to_its_periodic_image_ang": 6.5, "atoms_from_its_middle_ang": ["Pt -2.03 1.18 0.01", "Pt -0.02 -0.03 -0.03", "Pt 2.04 -1.15 0.01"], "nearest_slab_atoms_ang": ["H -0.49 -0.85 -1.88", "H -2.89 0.56 -1.85", "H 1.93 -2.23 -1.85", "H 1.95 0.29 -1.88", "H -0.72 1.83 -1.88", "H -3.04 3.36 -1.86", "H 4.43 -0.96 -1.86", "N -0.56 -0.98 -2.94", "N -3.10 0.50 -2.91", "N 1.98 -2.44 -2.90", "N 1.98 0.46 -2.91", "N -0.58 1.94 -2.91"]}, "heaped": {"shape": "planar", "raised_atoms": 2, "distances_between_neighbours_ang": [2.42, 2.47, 2.47], "each_atom's_nearest_in_the_slab_ang": ["H 3.18, H 3.37, H 3.49", "N 2.10, N 2.10, H 2.38, H 2.39, H 2.39", "H 3.18, H 3.37, H 3.50"], "heights_over_the_clean_slab's_highest_atom_but_H_ang": [3.65, 1.58, 3.65], "largest_move_of_a_slab_atom_but_H_ang": 0.13, "bader_charge_e": -0.17, "atoms'_Hirshfeld_moments_muB": [0.0, 0.0, 0.0], "moment_of_the_cell_muB": 0.0, "work_function_eV": 4.45, "binding_within_the_cluster_lifted_off_and_frozen_eV": 8.29, "binding_of_that_frozen_cluster_to_the_slab_eV": 2.72, "distance_to_its_periodic_image_ang": 8.1, "atoms_from_its_middle_ang": ["Pt 1.15 -0.43 0.69", "Pt -0.20 -0.34 -1.38", "Pt -0.95 0.78 0.69"], "nearest_slab_atoms_ang": ["N 0.84 -1.41 -2.86", "N -1.64 0.02 -2.86", "H 0.96 1.66 -1.95", "H -2.22 0.60 -2.22", "H 1.63 -1.62 -2.22", "N 0.96 1.66 -2.98", "Ta 0.06 0.10 -4.16", "H -1.59 -2.75 -1.96", "N -1.65 -2.85 -2.97"]}, "reacted": {"shape": "planar", "distances_between_neighbours_ang": [2.47, 2.52, 2.59], "each_atom's_nearest_in_the_slab_ang": ["N 1.90", "H 1.53", "H 1.57, N 1.95"], "heights_over_the_clean_slab's_highest_atom_but_H_ang": [1.74, 3.86, 1.77], "slab_bonds_parted": {"H–N": 2}, "largest_move_of_a_slab_atom_but_H_ang": 0.14, "bader_charge_e": 0.04, "atoms'_Hirshfeld_moments_muB": [0.0, 0.0, 0.0], "moment_of_the_cell_muB": 0.0, "work_function_eV": 4.29, "distance_to_its_periodic_image_ang": 7.8, "atoms_from_its_middle_ang": ["Pt 1.12 0.62 -0.71", "Pt 0.13 -0.19 1.40", "Pt -1.25 -0.43 -0.69"], "nearest_slab_atoms_ang": ["H -0.18 1.07 2.22", "H -2.59 -1.00 -0.09", "N 0.61 0.92 -2.52", "N -2.00 -0.70 -2.47", "H 3.14 -0.72 -1.43", "H 0.60 -2.13 -1.44", "H 3.16 2.32 -1.42", "H -1.87 2.21 -1.44", "N 3.20 -0.74 -2.45", "Ta -0.23 -0.68 -3.62", "N 0.65 -2.20 -2.47", "Ta 2.32 0.77 -3.62", "H 0.61 3.66 -1.44", "N 3.17 2.31 -2.45", "H -1.93 -3.54 -1.44", "N -1.93 2.28 -2.46"]}}, "lone_adatom": {"binding_against_the_free_atom_eV": {"PBEsol": 2.27, "r²SCAN+rVV10": 2.0, "RPBE": 1.16}, "in_PBEsol": {"each_atom's_nearest_in_the_slab_ang": ["N 1.95, H 2.18"], "heights_over_the_clean_slab's_highest_atom_but_H_ang": [1.89], "largest_move_of_a_slab_atom_but_H_ang": 0.16, "bader_charge_e": -0.22, "atoms'_Hirshfeld_moments_muB": [0.0], "moment_of_the_cell_muB": 0.0, "work_function_eV": 3.8}}, "free_atom's_unpaired_electrons": {"PBEsol": 2.0, "r²SCAN+rVV10": 2.0, "RPBE": 2.0}, "bulk_metal_cohesive_energy_eV": {"PBEsol": 6.41, "r²SCAN+rVV10": 6.11, "RPBE": 4.83}, "clean_slab_in_PBEsol": {"work_function_eV": 2.85}, "other_runs": "Those of the lone adatom, the clean slab and the other references are in this pair's record of two atoms, and each smaller cluster's in its own.", "notes_on_the_results": {"doubts": ["The lone adatom is only metastable. A separate search found one that stretches or opens a bond of the surface, and is more strongly bound by 1.33 eV in r²SCAN+rVV10 (40% of its binding) and 1.28 eV in RPBE (52% of its binding).", "No energy in RPBE is given that would use PBEsol's flat cluster of 2. ", "With 2 and 3 Pt a reacted structure lies lower in PBEsol, so the intact ones that the energies use are only metastable.", "The program questioned the state or energy of the lone adatom in r²SCAN+rVV10 (lower_energy_magnetic_state), the heaped cluster of 2 in r²SCAN+rVV10 (lower_energy_magnetic_state), the flat cluster in r²SCAN+rVV10 (lower_energy_magnetic_state), the heaped cluster in r²SCAN+rVV10 (unconfirmed_state), the free atom in PBEsol (fractionally_occupied_shell) and the clean slab in r²SCAN+rVV10 (lower_energy_magnetic_state).", "The clean slab is magnetic in r²SCAN+rVV10, which may be an artefact, and the energies there include whatever of that magnetism the metal quenches."]}, "run_times": ["relaxations with a learned potential, and not DFT, 4 runs (111 atoms): 1 to 16 s each on one shared H100.", "search for a cluster's structures on the learned potential PET-MAD-S v1.6.0 (111 atoms): 630 s on 8 vCPUs (AMD EPYC).", "search for a cluster's structures on the learned potential PET-OMat-S v1.0.0 (111 atoms): 478 s on 8 vCPUs (AMD EPYC).", "PBEsol points of a first look at a cluster, in the DFT code, 9 runs (111 atoms): 94 to 348 s each on 8 vCPUs (AMD EPYC, Intel Xeon).", "PBEsol points of a first look at a cluster (first steps chosen on PET-OMat-S v1.0.0, corrected to them), in the DFT code, 10 runs (111 atoms): 105 to 258 s each on 8 vCPUs (AMD EPYC, AMD EPYC 9755, Intel Xeon).", "PBEsol points of a first look at a cluster (first steps chosen on PET-MAD-S v1.6.0, corrected to them), in the DFT code, 8 runs (111 atoms): 104 to 268 s each on 8 vCPUs (AMD EPYC, AMD EPYC 9755, Intel Xeon).", "PBEsol points that relax a cluster (first steps chosen on PET-MAD-S v1.6.0, corrected to them), in the DFT code, 4 runs (111 atoms): 96 to 927 s each on 8 vCPUs (AMD EPYC, Intel Xeon).", "PBEsol points that relax a cluster (first steps chosen on PET-OMat-S v1.0.0, corrected to them), in the DFT code (111 atoms): 111 s on 8 vCPUs (AMD EPYC).", "PBEsol points that relax a cluster, with the search for lower states (first steps chosen on PET-MAD-S v1.6.0, corrected to them), in the DFT code, 5 runs (111 atoms): 834 to 2,787 s each on 32 vCPUs (AMD EPYC 9755, Intel Xeon).", "PBEsol points that relax a cluster, with the search for lower states, in the DFT code (111 atoms): 1,902 s on 32 vCPUs (AMD EPYC 9755).", "search for a cluster's structures at the lone adatom's depth, on the learned potential PET-MAD-S v1.6.0, 3 runs (111 atoms): 276 to 331 s each on 16 vCPUs (AMD EPYC).", "search for a cluster's structures at the lone adatom's depth, on the learned potential PET-OMat-S v1.0.0, 3 runs (111 atoms): 180 to 214 s each on 16 vCPUs (AMD EPYC).", "PBEsol points of a first look at a cluster (first steps chosen on PET-MAD-S v1.6.0, corrected to them), in the DFT code, 8 runs (111 atoms): 18 to 28 s each on one H100.", "PBEsol points of a first look at a cluster (first steps chosen on PET-OMat-S v1.0.0, corrected to them), in the DFT code, 9 runs (111 atoms): 18 to 52 s each on one H100.", "PBEsol points that relax a cluster (first steps chosen on PET-OMat-S v1.0.0, corrected to them), in the DFT code, 4 runs (111 atoms): 23 to 50 s each on one H100.", "PBEsol points that relax a cluster, with the search for lower states (first steps chosen on PET-OMat-S v1.0.0, corrected to them), in the DFT code (111 atoms): 79 s on one H100.", "PBEsol points that relax a cluster (first steps chosen on PET-MAD-S v1.6.0, corrected to them), in the DFT code (111 atoms): 27 s on one H100.", "r²SCAN+rVV10 points that relax a cluster, with the search for lower states (first steps chosen on PET-MAD-S v1.6.0, corrected to them), in the DFT code (111 atoms): 5,108 s on 32 vCPUs (AMD EPYC).", "RPBE points that relax a cluster, with the search for lower states (first steps chosen on PET-MAD-S v1.6.0, corrected to them), in the DFT code (111 atoms): 1,542 s on 32 vCPUs (AMD EPYC).", "PBEsol single points of a cluster lifted off its slab, with the search for lower states, in the DFT code, 2 runs (3 atoms): 33 to 82 s each on 8 vCPUs (AMD EPYC, AMD EPYC 9755).", "r²SCAN+rVV10 points that relax a cluster, with the search for lower states, in the DFT code (111 atoms): 9,665 s on 32 vCPUs (AMD EPYC 9755).", "RPBE points that relax a cluster, with the search for lower states, in the DFT code (111 atoms): 1,841 s on 32 vCPUs (AMD EPYC)."]}